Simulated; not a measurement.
{"series": "Adsorption of the compounds MF3 on bare GaN(10-10)", "what_changes": "the central atom M", "about": "These values are gathered from the members' own records, and the series may have further members that aren't given here. A pair of members is compared in the methods that have both. The methods disagree on it if two put it in opposite orders, each by more than any stated margin, and it's otherwise too close to tell if one is within that margin. Signs are counted likewise. A percentage is null where the mean size is within the margin. Agreement between methods doesn't show that they're right.", "quantities": [{"quantity": "adsorption energy, in eV", "methods_and_checks": ["Plane-wave PAW DFT, with one adsorbate in a periodic slab's cell. A learned potential proposed the poses, r²SCAN+rVV10 relaxed the best, and the other functionals took its lowest structure, which they relaxed again on metals and left as it was elsewhere, so another form may be lower in them. Each value is for the lowest structure found in which the adsorbate stays whole, counted from the clean slab and the free adsorbate, and is negative for binding. A member that reacted in every start, or in effect in its lowest structure, is missing. Reactions weren't searched for and no barrier was calculated, so a member with no remark on a lower product may be only metastable too. Members can also differ in their cell, as each one's coverage shows, and unlike surfaces in their slab's thickness and in how fully they're ended."], "members": [{"member": "BF3", "note": "1.0 per nm²; B bonded to the surface's N at 1.55 Å, with 1 B–F bond much stretched; its class is unchecked against measurements; its own record has a doubt", "r²SCAN+rVV10": -2.14, "rev-vdW-DF2": -1.85, "RPBE-D3": -1.66, "HSE06-D3": -2.09, "ωB97M-V": -2.18}, {"member": "NF3", "note": "1.0 per nm²; N partly bonded to the surface's Ga at 2.44 Å; the search also met a lower product of a reaction, at -9.82 eV in r²SCAN+rVV10; its class is unchecked against measurements", "r²SCAN+rVV10": -0.41, "rev-vdW-DF2": -0.26, "RPBE-D3": -0.15, "HSE06-D3": -0.32, "ωB97M-V": -0.41}], "agreement": {"margin": 0.05, "all methods": {"on_each_member's_sign": {"agree": 2, "disagree": 0}, "on_each_pair's_order": {"agree": 1, "disagree": 0}}, "rev-vdW-DF2 against r²SCAN+rVV10": {"on_each_member's_sign": {"agree": 2, "disagree": 0}, "on_each_pair's_order": {"agree": 1, "disagree": 0}, "mean_difference": 0.22, "mean_absolute_difference_as_percent_of_the_mean_size": 17.3, "mean_absolute_difference_in_changes_between_members_as_percent_of_their_mean_size": 8.1}, "RPBE-D3 against r²SCAN+rVV10": {"on_each_member's_sign": {"agree": 2, "disagree": 0}, "on_each_pair's_order": {"agree": 1, "disagree": 0}, "mean_difference": 0.37, "mean_absolute_difference_as_percent_of_the_mean_size": 29.0, "mean_absolute_difference_in_changes_between_members_as_percent_of_their_mean_size": 12.7}, "HSE06-D3 against r²SCAN+rVV10": {"on_each_member's_sign": {"agree": 2, "disagree": 0}, "on_each_pair's_order": {"agree": 1, "disagree": 0}, "mean_difference": 0.07, "mean_absolute_difference_as_percent_of_the_mean_size": 5.5, "mean_absolute_difference_in_changes_between_members_as_percent_of_their_mean_size": 2.3}, "ωB97M-V against r²SCAN+rVV10": {"on_each_member's_sign": {"agree": 2, "disagree": 0}, "on_each_pair's_order": {"agree": 1, "disagree": 0}, "mean_difference": -0.02, "mean_absolute_difference_as_percent_of_the_mean_size": 1.6, "mean_absolute_difference_in_changes_between_members_as_percent_of_their_mean_size": 2.3}}}]}